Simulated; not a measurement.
{"series": "Paramagnetic Zn on a cation's site, where that cation's formal charge and the defect's charge add to +4, with S = 1", "what_changes": "the host or the site, and with them perhaps the atom that holds the spin", "about": "These values are gathered from the members' own records, and the series may have further members that aren't given here. A pair of members is compared in the methods that have both. The methods disagree on it if two put it in opposite orders, each by more than any stated margin, and it's otherwise too close to tell if one is within that margin. Signs are counted likewise. A percentage is null where the mean size is within the margin. Agreement between methods doesn't show that they're right.", "quantities": [{"quantity": "the isotropic hyperfine coupling of ⁶⁷Zn, in MHz", "methods_and_checks": ["These are calculated by DFT in VASP, in HSE06, a dielectric-dependent PBE0, r²SCAN and PBEsol, all at HSE06's static structure, with no spin–orbit coupling. Even in the hybrids, a small isotropic part can be off by tens of per cent or more for that reason, as each record's tests on radicals show. Each cell has one k-point. For the same spin density a coupling goes as 1/S. Against measured couplings, HSE06's median error in size was 7% for nuclei other than transition-metal guests' own, which passed our check, and 39% for those, which missed it: d³ and d⁵ ions were too small, and the d⁷ and d⁸ ions of Co, Ni and Cu too large."], "members": [{"member": "Zn_Al(+1) in wurtzite AlN", "note": "The a of Zn is rough here, as it leaves out the core's polarisation. VASP's term for that is 13% of it in PBEsol.", "HSE06": -68.8, "DD-PBE0": -68.2, "r²SCAN": -50.9}, {"member": "Zn_Al(+1) in α-Al₂O₃", "note": "The a of Zn is rough here, as it leaves out the core's polarisation. VASP's term for that is 14% of it in r²SCAN and 24% of it in PBEsol.", "HSE06": -66.7, "DD-PBE0": -74.7, "r²SCAN": -48.9}, {"member": "Zn_B(+1) in cubic BN", "note": "The a of Zn is rough here, as it leaves out the core's polarisation. VASP's term for that is 17% of it in PBEsol.", "HSE06": -47.6, "DD-PBE0": -45.0, "r²SCAN": -27.9}, {"member": "Zn_Ga(+1) in β-Ga₂O₃", "note": "on site 1 of Ga's 2 kinds (4 O at a mean 1.84 Å in the crystal)", "HSE06": -12.5, "DD-PBE0": -12.4, "r²SCAN": -12.9, "PBEsol": -10.3}, {"member": "Zn_Ge(0) in rutile GeO₂", "note": "In r²SCAN and PBEsol its spin has another shape than in HSE06, and is probably another state's.", "HSE06": -7.17, "DD-PBE0": -7.11, "r²SCAN": -23.7, "PBEsol": -14.2}, {"member": "Zn_In(+1) in bixbyite In₂O₃", "note": "on site 2 of In's 2 kinds (6 O at a mean 2.19 Å in the crystal); perhaps not the lowest state", "HSE06": -20.7, "DD-PBE0": -20.6, "r²SCAN": -21.6, "PBEsol": -14.3}, {"member": "Zn_La(+1) in hexagonal La₂O₃", "note": "perhaps not the lowest state", "HSE06": -2.23, "DD-PBE0": -2.11, "r²SCAN": -2.1, "PBEsol": -2.38}, {"member": "Zn_Si(0) in orthorhombic Si₂N₂O", "HSE06": -19.4, "DD-PBE0": -19.1, "r²SCAN": -21.3, "PBEsol": -16.1}, {"member": "Zn_Si(0) in β-Si₃N₄", "HSE06": -17.6, "DD-PBE0": -17.6, "r²SCAN": -17.5, "PBEsol": -11.4}, {"member": "Zn_Sn(0) in rutile SnO₂", "note": "perhaps not the lowest state", "HSE06": -3.97, "DD-PBE0": -3.96, "r²SCAN": -4.38}, {"member": "Zn_Y(+1) in bixbyite Y₂O₃", "note": "on site 2 of Y's 2 kinds (6 O at a mean 2.28 Å in the crystal); perhaps not the lowest state", "HSE06": -12.1, "DD-PBE0": -12.2, "r²SCAN": -12.0, "PBEsol": -7.53}]}, {"quantity": "the net spin in the space that is nearer to the guest than to any other atom, in electrons", "methods_and_checks": ["These are calculated by DFT in VASP, in HSE06, a dielectric-dependent PBE0, r²SCAN and PBEsol, all at HSE06's static structure, with no spin–orbit coupling. Even in the hybrids, a small isotropic part can be off by tens of per cent or more for that reason, as each record's tests on radicals show. Each cell has one k-point. For the same spin density a coupling goes as 1/S. Against measured couplings, HSE06's median error in size was 7% for nuclei other than transition-metal guests' own, which passed our check, and 39% for those, which missed it: d³ and d⁵ ions were too small, and the d⁷ and d⁸ ions of Co, Ni and Cu too large."], "members": [{"member": "Zn_Al(+1) in wurtzite AlN", "HSE06": 0.101, "DD-PBE0": 0.102, "r²SCAN": 0.113, "PBEsol": 0.116}, {"member": "Zn_Al(+1) in α-Al₂O₃", "HSE06": 0.17, "DD-PBE0": 0.157, "r²SCAN": 0.204, "PBEsol": 0.209}, {"member": "Zn_B(+1) in cubic BN", "HSE06": 0.141, "DD-PBE0": 0.142, "r²SCAN": 0.135, "PBEsol": 0.129}, {"member": "Zn_Ga(+1) in β-Ga₂O₃", "note": "on site 1 of Ga's 2 kinds (4 O at a mean 1.84 Å in the crystal)", "HSE06": 0.006, "DD-PBE0": 0.005, "r²SCAN": 0.02, "PBEsol": 0.028}, {"member": "Zn_Ge(0) in rutile GeO₂", "HSE06": 0.003, "DD-PBE0": 0.003, "r²SCAN": 0.137, "PBEsol": 0.135}, {"member": "Zn_In(+1) in bixbyite In₂O₃", "note": "on site 2 of In's 2 kinds (6 O at a mean 2.19 Å in the crystal); perhaps not the lowest state", "HSE06": 0.005, "DD-PBE0": 0.006, "r²SCAN": 0.022, "PBEsol": 0.04}, {"member": "Zn_La(+1) in hexagonal La₂O₃", "note": "perhaps not the lowest state", "HSE06": -0.005, "DD-PBE0": -0.005, "r²SCAN": -0.006, "PBEsol": -0.004}, {"member": "Zn_Si(0) in orthorhombic Si₂N₂O", "HSE06": 0.035, "DD-PBE0": 0.027, "r²SCAN": 0.063, "PBEsol": 0.088}, {"member": "Zn_Si(0) in β-Si₃N₄", "HSE06": 0.024, "DD-PBE0": 0.024, "r²SCAN": 0.037, "PBEsol": 0.042}, {"member": "Zn_Sn(0) in rutile SnO₂", "note": "perhaps not the lowest state", "HSE06": -0.006, "DD-PBE0": -0.006, "r²SCAN": -0.007}, {"member": "Zn_Y(+1) in bixbyite Y₂O₃", "note": "on site 2 of Y's 2 kinds (6 O at a mean 2.28 Å in the crystal); perhaps not the lowest state", "HSE06": -0.005, "DD-PBE0": -0.005, "r²SCAN": 0.002, "PBEsol": 0.009}], "agreement": {"margin": 0.02, "all methods": {"on_each_member's_sign": {"agree": 5, "disagree": 0, "too_close_to_tell": 6}, "on_each_pair's_order": {"agree": 31, "disagree": 3, "too_close_to_tell": 21}}, "DD-PBE0 against HSE06": {"on_each_member's_sign": {"agree": 5, "disagree": 0, "too_close_to_tell": 6}, "on_each_pair's_order": {"agree": 36, "disagree": 0, "too_close_to_tell": 19}, "mean_difference": -0.00173, "mean_absolute_difference_as_percent_of_the_mean_size": 5.0, "mean_absolute_difference_in_changes_between_members_as_percent_of_their_mean_size": 6.0}, "r²SCAN against HSE06": {"on_each_member's_sign": {"agree": 5, "disagree": 0, "too_close_to_tell": 6}, "on_each_pair's_order": {"agree": 33, "disagree": 3, "too_close_to_tell": 19}, "mean_difference": 0.0228, "mean_absolute_difference_as_percent_of_the_mean_size": 53.3, "mean_absolute_difference_in_changes_between_members_as_percent_of_their_mean_size": 50.9}, "PBEsol against HSE06": {"on_each_member's_sign": {"agree": 5, "disagree": 0, "too_close_to_tell": 5}, "on_each_pair's_order": {"agree": 27, "disagree": 2, "too_close_to_tell": 16}, "mean_difference": 0.0317, "mean_absolute_difference_as_percent_of_the_mean_size": 68.9, "mean_absolute_difference_in_changes_between_members_as_percent_of_their_mean_size": 57.9}}}]}